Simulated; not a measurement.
{"series": "A film of wurtzite Al₀.₆₇Sc₀.₃₃N (0001), 8 cation planes thick, at the polar bulk's lattice, between Ir(111) electrodes, polarised upwards, with one N moved from the film's outermost layer into the electrode", "what_changes": "the defect's depth, from the bottom", "about": "These values are gathered from the members' own records, and the series may have further members that aren't given here. A pair of members is compared in the methods that have both. The methods disagree on it if two put it in opposite orders, each by more than any stated margin, and it's otherwise too close to tell if one is within that margin. Signs are counted likewise. A percentage is null where the mean size is within the margin. Agreement between methods doesn't show that they're right.", "quantities": [{"quantity": "the energy to make the defect, in eV", "methods_and_checks": ["Each is a shorted, periodic stack at 0 K, relaxed in r²SCAN+rVV10 in VASP from one domain, with interfaces that the learned potential PET-MAD proposed. The other methods are single points on that structure. The electrodes are strained onto the film, by amounts and in cells that can differ between members. An alloy is one ordered arrangement. A stack with an electrode of pure Fe, Co or Ni has collinear spin, and any other has no spin, even if it's magnetic. A defect can trade electrons with the electrodes, and a charged one is then a sheet of charge, which can cost more than a dilute one would. These energies have no measured values to be checked against. Faces of nearly the same energy can have very different barriers, and the search can miss a lower one. Between HfO₂, Hf₀.₅Zr₀.₅O₂ and ZrO₂ on one electrode, beyond the usual shift between those films, 30% of the barriers differed by over 0.25 eV (14% of their mean), and the worst by 2.5 eV, which can reverse the change on switching. So such a difference may come from the face that was found, and not from the film or electrode."], "members": [{"member": "at the bottom face", "note": "There is one in 55 Å², and the emptied site is -0.5 Å above the bottom cation plane and the atom is -4.1 Å above the bottom cation plane.", "r²SCAN+rVV10": 2.77, "PBEsol": 2.54, "LDA": 2.44, "RPBE": 2.95}, {"member": "at the top face", "note": "There is one in 55 Å², and the emptied site is 17.2 Å above the bottom cation plane and the atom is 21.3 Å above the bottom cation plane.", "r²SCAN+rVV10": 3.26, "PBEsol": 2.95, "LDA": 2.91, "RPBE": 3.19}], "agreement": {"margin": 0.05, "all methods": {"on_each_member's_sign": {"agree": 2, "disagree": 0}, "on_each_pair's_order": {"agree": 1, "disagree": 0}}, "PBEsol against r²SCAN+rVV10": {"on_each_member's_sign": {"agree": 2, "disagree": 0}, "on_each_pair's_order": {"agree": 1, "disagree": 0}, "mean_difference": -0.27, "mean_absolute_difference_as_percent_of_the_mean_size": 9.0, "mean_absolute_difference_in_changes_between_members_as_percent_of_their_mean_size": 16.3}, "LDA against r²SCAN+rVV10": {"on_each_member's_sign": {"agree": 2, "disagree": 0}, "on_each_pair's_order": {"agree": 1, "disagree": 0}, "mean_difference": -0.34, "mean_absolute_difference_as_percent_of_the_mean_size": 11.3, "mean_absolute_difference_in_changes_between_members_as_percent_of_their_mean_size": 4.1}, "RPBE against r²SCAN+rVV10": {"on_each_member's_sign": {"agree": 2, "disagree": 0}, "on_each_pair's_order": {"agree": 1, "disagree": 0}, "mean_difference": 0.055, "mean_absolute_difference_as_percent_of_the_mean_size": 4.1, "mean_absolute_difference_in_changes_between_members_as_percent_of_their_mean_size": 51.0}}}]}